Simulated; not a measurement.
{"formula": "Sc7S", "space_group": "Cmcm", "property": "phonon-limited electrical resistivity", "method": {"name": "An attempt at harmonic phonons and their coupling to the electrons by linear response in r²SCAN, without spin–orbit coupling, and then at the Boltzmann equation, whose result our own script scales to the converged plasma energy", "program": "dft", "known_error": "In our tests it gave 0.35 to 1.6 times the measured resistivities of 37 compounds, and typically 0.85 times."}, "notes": ["Spin fluctuations are left out, and if they are strong here they would add to the resistivity."], "caution": "Some of these results are doubtful; see the notes after them.", "structure": {"cell": {"a": 3.516, "b": 11.473, "c": 17.849}, "sites": [["Sc", "4c", 0, 0.0346, 0.25], ["Sc", "8f", 0, 0.1446, 0.0153], ["Sc", "8f", 0, 0.2522, 0.6558], ["Sc", "8f", 0, 0.476, 0.1101], ["S", "4c", 0, 0.3558, 0.25]], "relaxed_in": "r²SCAN", "starting_structure": "a guess, made by putting other elements into a known structure and scaling its cell"}, "values": {"resistivity_300K_microohm_cm": null}, "ground_state": {"method": "r²SCAN", "program": "dft", "energy_above_hull_meV_per_atom": 58, "magnetic_order": "ferromagnetic", "kind_of_order_is_decided_in_this_method": false}, "notes_on_the_results": {"notes": ["No value is given. The ground state has moments, which a run in PBEsol didn't keep, and this calculation is of the crystal without them.", "The run's numbers follow all the same. They may be far off.", "The DFT code relaxed the crystal again in r²SCAN, where its volume is 0.3% smaller. Linear response gave its harmonic phonons and their coupling to the electrons, on a mesh that stands for a supercell 16 Å wide. The electrons' smearing of 0.4 eV, with which the phonons were calculated, can hide a weak charge-density wave. For the sums over the Fermi surface, the phonons and their coupling were interpolated onto a much denser mesh.", "By the Boltzmann equation, phonons give a perfect crystal 170 μΩ cm at 300 K, as the inverse of its mean conductivity. It is 111 along a, 260 along b and 209 along c.", "Carriers, in r²SCAN: a plasma energy of 2.07 eV, 1.19 states per eV per atom at the Fermi level, and a root mean square speed of 0.18 × 10⁶ m/s. The plasma energy is a root mean square over directions. It is 2.62 along a, 1.61 along b and 1.85 along c.", "Scattering: λ = 0.52, and λ_tr = 0.60 with each collision counted by how much it turns the current. Half of λ_tr comes from phonons under 16.5 meV. The lifetime, by Drude's formula, is 6.70 fs.", "In μΩ cm, the resistivity is 1207 λ_tr over the square of the plasma energy in eV, times 0.96 for how fully 300 K excites the phonons, and times 1.06 for the rest: the current favours the states that scatter least, and the bands change within kT of the Fermi level. With only the temperature and the phonons' excitation changed, as in Ziman's formula, it rises by 0.361% per K at 300 K, and falls to 27.0 μΩ cm at 77 K, where that formula errs high. Half of the resistivity at 77 K comes from phonons under 13.2 meV.", "The mean free path, weighted by the current, is 1.35 nm. That is so short that a real crystal's resistivity would begin to saturate, below this value. A square wire 8 nm wide along a, the best of three directions at right angles, would have 121 μΩ cm, if its walls scatter every electron diffusely. Wires in other directions may differ: in our two tests on cubic metals, they gave up to 7% more in NiAl, and about twice as much in ReO₃.", "By Drude's formula, the resistivity is scaled from the plasma energy on the Fermi surface's mesh to the converged one. The mean free path isn't scaled, and its change with the mesh isn't given. With an eighth of the points on the mesh for the Fermi surface, the resistivity comes out within 1%, and the wire's differs by 1%. The full mesh's density of states is within 3% of the converged one. The phonons' own mesh wasn't refined. At q = (0, 0, 0.5), q = (0, 1, 0.5) and q = (0.5, 0.5, 0.5) in the reciprocal axes of the cell that is given, where a distortion would double the primitive cell, the phonons are merely interpolated, so an instability there could be missed.", "The remaining notes are on the crystal's structure and ground state.", "The magnetic order is undecided, since the lowest states are too close to rank with confidence. DFT often gives a metal weak moments that the real one lacks, so this one's may not be real.", "In its magnetic order, a distortion shifts atoms by up to 0.02 Å, which is averaged out in the structure that is given."]}, "run_times": {"this_property": ["r²SCAN single point (16 atoms, 40 k-points): 16 s on 4 vCPUs (Intel Xeon).", "r²SCAN single point (16 atoms, 300 k-points): 20 s on 16 vCPUs (Intel Xeon).", "r²SCAN relaxation (16 atoms, 225 k-points, 6 steps): 26 s on 16 vCPUs (AMD EPYC).", "r²SCAN DFPT electron–phonon coupling with its ground state, Boltzmann resistivity and Eliashberg equations (16 atoms, 96 k-points, 12-point q-mesh, 2,592-point fine k- and q-mesh): 1.8 h on 60 vCPUs (Intel Xeon).", "Together these used 108 vCPU-hours."]}}